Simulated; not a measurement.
{"formula": "Ca3P3N7", "space_group": "P2/c", "property": "infrared spectrum", "method": {"name": "r²SCAN, from the harmonic vibrations at Γ and the Born charges", "program": "dft", "known_error": "In our tests of r²SCAN on 200 measured infrared and Raman lines of 41 crystals, half of the frequencies were within 1.6% and nine in ten within 7%, soft ones worst, but no intensity was compared with a measurement."}, "notes": ["By symmetry, the optical modes are 18Ag + 21Bg, seen in Raman spectra alone; and 17Au + 19Bu, seen in infrared spectra alone.", "Only a few kinds of bond are examined in naming a mode's motion, so it may also stretch others.", "The lines are at their harmonic, transverse frequencies. Stability away from Γ wasn't calculated. Intensities are areas, averaged over directions and for a mole of the formula as it's written. A relative one has the largest as 100, and is null where symmetry forbids the line. Brackets give the direction of the field that is absorbed. Only the main shares of the kinetic energy are given.", "The remaining notes are on the crystal's structure and ground state.", "The gap in r²SCAN is typically 20 to 30% too narrow, by our tests."], "values": {"infrared_active_lines": 36, "strongest_line_cm-1": 965, "its_intensity_km_per_mol": 2886, "total_intensity_km_per_mol": 15494, "highest_polar_longitudinal_frequency_cm-1": 1215, "lines": [{"frequency_cm-1": 79, "symmetry": "Bg", "relative_intensity": null, "raman_active": true, "kinetic_energy": "N 73%, P 20%"}, {"frequency_cm-1": 81, "symmetry": "Ag", "relative_intensity": null, "raman_active": true, "kinetic_energy": "Ca 98%"}, {"frequency_cm-1": 102, "symmetry": "Bu (⊥ b)", "relative_intensity": 3, "raman_active": false, "kinetic_energy": "Ca 93%"}, {"frequency_cm-1": 111, "symmetry": "Au (∥ b)", "relative_intensity": 13, "raman_active": false, "kinetic_energy": "Ca 75%, N 15%"}, {"frequency_cm-1": 118, "symmetry": "Bg", "relative_intensity": null, "raman_active": true, "kinetic_energy": "Ca 53%, N 39%"}, {"frequency_cm-1": 128, "symmetry": "Bu (⊥ b)", "relative_intensity": 4, "raman_active": false, "kinetic_energy": "N 63%, Ca 24%"}, {"frequency_cm-1": 140, "symmetry": "Bu (⊥ b)", "relative_intensity": 11, "raman_active": false, "kinetic_energy": "Ca 78%"}, {"frequency_cm-1": 143, "symmetry": "Ag", "relative_intensity": null, "raman_active": true, "kinetic_energy": "Ca 99%"}, {"frequency_cm-1": 149, "symmetry": "Bg", "relative_intensity": null, "raman_active": true, "kinetic_energy": "Ca 88%"}, {"frequency_cm-1": 151, "symmetry": "Bg", "relative_intensity": null, "raman_active": true, "kinetic_energy": "Ca 74%, N 20%"}, {"frequency_cm-1": 174, "symmetry": "Bu (⊥ b)", "relative_intensity": 13, "raman_active": false, "kinetic_energy": "Ca 65%, N 26%"}, {"frequency_cm-1": 176, "symmetry": "Bg", "relative_intensity": null, "raman_active": true, "kinetic_energy": "Ca 45%, N 31%, P 24%"}, {"frequency_cm-1": 184, "symmetry": "Ag", "relative_intensity": null, "raman_active": true, "kinetic_energy": "Ca 65%, N 27%"}, {"frequency_cm-1": 195, "symmetry": "Au (∥ b)", "relative_intensity": 0, "raman_active": false, "kinetic_energy": "Ca 95%"}, {"frequency_cm-1": 197, "symmetry": "Au (∥ b)", "relative_intensity": 2, "raman_active": false, "kinetic_energy": "Ca 90%"}, {"frequency_cm-1": 203, "symmetry": "Bg", "relative_intensity": null, "raman_active": true, "kinetic_energy": "Ca 66%, N 17%, P 17%"}, {"frequency_cm-1": 205, "symmetry": "Bu (⊥ b)", "relative_intensity": 0, "raman_active": false, "kinetic_energy": "Ca 86%"}, {"frequency_cm-1": 208, "symmetry": "Bu (⊥ b)", "relative_intensity": 12, "raman_active": false, "kinetic_energy": "N 56%, Ca 34%"}, {"frequency_cm-1": 219, "symmetry": "Bg", "relative_intensity": null, "raman_active": true, "kinetic_energy": "Ca 77%"}, {"frequency_cm-1": 231, "symmetry": "Au (∥ b)", "relative_intensity": 0, "raman_active": false, "kinetic_energy": "N 84%"}, {"frequency_cm-1": 233, "symmetry": "Ag", "relative_intensity": null, "raman_active": true, "kinetic_energy": "N 39%, Ca 39%, P 22%"}, {"frequency_cm-1": 249, "symmetry": "Ag", "relative_intensity": null, "raman_active": true, "kinetic_energy": "Ca 84%"}, {"frequency_cm-1": 251, "symmetry": "Au (∥ b)", "relative_intensity": 20, "raman_active": false, "kinetic_energy": "Ca 79%, N 16%"}, {"frequency_cm-1": 251, "symmetry": "Bg", "relative_intensity": null, "raman_active": true, "kinetic_energy": "N 48%, Ca 40%"}, {"frequency_cm-1": 253, "symmetry": "Bu (⊥ b)", "relative_intensity": 22, "raman_active": false, "kinetic_energy": "N 55%, Ca 35%"}, {"frequency_cm-1": 285, "symmetry": "Bg", "relative_intensity": null, "raman_active": true, "kinetic_energy": "N 55%, Ca 28%, P 17%"}, {"frequency_cm-1": 292, "symmetry": "Ag", "relative_intensity": null, "raman_active": true, "kinetic_energy": "N 89%"}, {"frequency_cm-1": 317, "symmetry": "Bg", "relative_intensity": null, "raman_active": true, "kinetic_energy": "N 60%, P 29%"}, {"frequency_cm-1": 323, "symmetry": "Ag", "relative_intensity": null, "raman_active": true, "kinetic_energy": "N 65%, P 31%"}, {"frequency_cm-1": 335, "symmetry": "Au (∥ b)", "relative_intensity": 0, "raman_active": false, "kinetic_energy": "N 86%"}, {"frequency_cm-1": 348, "symmetry": "Bu (⊥ b)", "relative_intensity": 0, "raman_active": false, "kinetic_energy": "N 84%"}, {"frequency_cm-1": 358, "symmetry": "Ag", "relative_intensity": null, "raman_active": true, "kinetic_energy": "N 84%, P 16%"}, {"frequency_cm-1": 363, "symmetry": "Au (∥ b)", "relative_intensity": 2, "raman_active": false, "kinetic_energy": "N 79%, P 18%"}, {"frequency_cm-1": 369, "symmetry": "Bg", "relative_intensity": null, "raman_active": true, "kinetic_energy": "N 62%, P 34%"}, {"frequency_cm-1": 380, "symmetry": "Au (∥ b)", "relative_intensity": 0, "raman_active": false, "kinetic_energy": "N 72%, P 23%"}, {"frequency_cm-1": 393, "symmetry": "Bu (⊥ b)", "relative_intensity": 0, "raman_active": false, "kinetic_energy": "N 86%"}, {"frequency_cm-1": 400, "symmetry": "Ag", "relative_intensity": null, "raman_active": true, "kinetic_energy": "N 80%, P 18%"}, {"frequency_cm-1": 439, "symmetry": "Au (∥ b)", "relative_intensity": 0, "raman_active": false, "kinetic_energy": "N 80%, P 19%"}, {"frequency_cm-1": 448, "symmetry": "Bu (⊥ b)", "relative_intensity": 0, "raman_active": false, "kinetic_energy": "N 59%, P 39%"}, {"frequency_cm-1": 453, "symmetry": "Bg", "relative_intensity": null, "raman_active": true, "kinetic_energy": "N 69%, P 29%"}, {"frequency_cm-1": 454, "symmetry": "Ag", "relative_intensity": null, "raman_active": true, "kinetic_energy": "N 59%, P 40%"}, {"frequency_cm-1": 472, "symmetry": "Bg", "relative_intensity": null, "raman_active": true, "kinetic_energy": "N 61%, P 38%"}, {"frequency_cm-1": 475, "symmetry": "Bu (⊥ b)", "relative_intensity": 31, "raman_active": false, "kinetic_energy": "N 55%, P 44%"}, {"frequency_cm-1": 513, "symmetry": "Bu (⊥ b)", "relative_intensity": 17, "raman_active": false, "kinetic_energy": "N 64%, P 34%"}, {"frequency_cm-1": 520, "symmetry": "Bg", "relative_intensity": null, "raman_active": true, "kinetic_energy": "N 52%, P 46%"}, {"frequency_cm-1": 522, "symmetry": "Au (∥ b)", "relative_intensity": 0, "raman_active": false, "kinetic_energy": "N 55%, P 42%"}, {"frequency_cm-1": 524, "symmetry": "Ag", "relative_intensity": null, "raman_active": true, "kinetic_energy": "N 54%, P 42%"}, {"frequency_cm-1": 529, "symmetry": "Ag", "relative_intensity": null, "raman_active": true, "kinetic_energy": "N 65%, P 33%"}, {"frequency_cm-1": 592, "symmetry": "Bu (⊥ b)", "relative_intensity": 1, "raman_active": false, "kinetic_energy": "N 58%, P 42%"}, {"frequency_cm-1": 608, "symmetry": "Bg", "relative_intensity": null, "raman_active": true, "kinetic_energy": "N 87%"}, {"frequency_cm-1": 620, "symmetry": "Au (∥ b)", "relative_intensity": 0, "raman_active": false, "kinetic_energy": "P 68%, N 31%"}, {"frequency_cm-1": 672, "symmetry": "Au (∥ b)", "relative_intensity": 2, "raman_active": false, "kinetic_energy": "N 98%"}, {"frequency_cm-1": 673, "symmetry": "Ag", "relative_intensity": null, "raman_active": true, "kinetic_energy": "N 98%"}, {"frequency_cm-1": 705, "symmetry": "Bg", "relative_intensity": null, "raman_active": true, "kinetic_energy": "P 59%, N 39%"}, {"frequency_cm-1": 712, "symmetry": "Bu (⊥ b)", "relative_intensity": 29, "raman_active": false, "kinetic_energy": "P 54%, N 46%", "motion": "stretches P–N"}, {"frequency_cm-1": 734, "symmetry": "Au (∥ b)", "relative_intensity": 34, "raman_active": false, "kinetic_energy": "N 66%, P 33%"}, {"frequency_cm-1": 769, "symmetry": "Ag", "relative_intensity": null, "raman_active": true, "kinetic_energy": "P 60%, N 39%"}, {"frequency_cm-1": 788, "symmetry": "Bu (⊥ b)", "relative_intensity": 24, "raman_active": false, "kinetic_energy": "P 62%, N 37%", "motion": "stretches P–N"}, {"frequency_cm-1": 819, "symmetry": "Bg", "relative_intensity": null, "raman_active": true, "kinetic_energy": "P 57%, N 42%", "motion": "stretches P–N"}, {"frequency_cm-1": 822, "symmetry": "Au (∥ b)", "relative_intensity": 0, "raman_active": false, "kinetic_energy": "P 62%, N 37%", "motion": "stretches P–N"}, {"frequency_cm-1": 859, "symmetry": "Ag", "relative_intensity": null, "raman_active": true, "kinetic_energy": "P 51%, N 48%", "motion": "stretches P–N"}, {"frequency_cm-1": 965, "symmetry": "Bu (⊥ b)", "relative_intensity": 100, "raman_active": false, "kinetic_energy": "N 79%, P 21%", "motion": "stretches P–N"}, {"frequency_cm-1": 975, "symmetry": "Bg", "relative_intensity": null, "raman_active": true, "kinetic_energy": "N 78%, P 22%", "motion": "stretches P–N"}, {"frequency_cm-1": 996, "symmetry": "Ag", "relative_intensity": null, "raman_active": true, "kinetic_energy": "N 81%, P 19%", "motion": "stretches P–N"}, {"frequency_cm-1": 1018, "symmetry": "Bu (⊥ b)", "relative_intensity": 19, "raman_active": false, "kinetic_energy": "N 83%, P 17%", "motion": "stretches P–N"}, {"frequency_cm-1": 1022, "symmetry": "Bg", "relative_intensity": null, "raman_active": true, "kinetic_energy": "N 84%, P 16%", "motion": "stretches P–N"}, {"frequency_cm-1": 1039, "symmetry": "Au (∥ b)", "relative_intensity": 51, "raman_active": false, "kinetic_energy": "N 75%, P 25%", "motion": "stretches P–N"}, {"frequency_cm-1": 1065, "symmetry": "Bu (⊥ b)", "relative_intensity": 72, "raman_active": false, "kinetic_energy": "N 71%, P 29%", "motion": "stretches P–N"}, {"frequency_cm-1": 1076, "symmetry": "Bg", "relative_intensity": null, "raman_active": true, "kinetic_energy": "N 71%, P 29%", "motion": "stretches P–N"}, {"frequency_cm-1": 1086, "symmetry": "Ag", "relative_intensity": null, "raman_active": true, "kinetic_energy": "N 92%", "motion": "stretches P–N"}, {"frequency_cm-1": 1108, "symmetry": "Au (∥ b)", "relative_intensity": 17, "raman_active": false, "kinetic_energy": "N 83%, P 17%", "motion": "stretches P–N"}, {"frequency_cm-1": 1117, "symmetry": "Au (∥ b)", "relative_intensity": 5, "raman_active": false, "kinetic_energy": "N 80%, P 20%", "motion": "stretches P–N"}, {"frequency_cm-1": 1121, "symmetry": "Ag", "relative_intensity": null, "raman_active": true, "kinetic_energy": "N 69%, P 31%", "motion": "stretches P–N"}, {"frequency_cm-1": 1152, "symmetry": "Bu (⊥ b)", "relative_intensity": 28, "raman_active": false, "kinetic_energy": "N 87%", "motion": "stretches P–N"}, {"frequency_cm-1": 1154, "symmetry": "Bg", "relative_intensity": null, "raman_active": true, "kinetic_energy": "N 86%", "motion": "stretches P–N"}]}, "structure": {"cell": {"a": 6.635, "b": 7.141, "c": 7.005, "beta": 104.67}, "sites": [["Ca", "2e", 0, 0.0276, 0.25], ["Ca", "4g", 0.2328, 0.4011, 0.935], ["P", "2f", 0.5, 0.1419, 0.25], ["P", "4g", 0.3197, 0.2102, 0.5754], ["N", "2f", 0.5, 0.6954, 0.25], ["N", "4g", 0.0969, 0.2886, 0.5728], ["N", "4g", 0.3192, 0.0196, 0.0976], ["N", "4g", 0.3791, 0.2805, 0.3684]], "relaxed_in": "r²SCAN", "starting_structure": "a guess, made by putting other elements into another crystal's structure, and relaxing or resizing it with learned potentials"}, "ground_state": {"method": "r²SCAN", "program": "dft", "energy_above_hull_meV_per_atom": 16, "magnetic_order": "none"}, "notes_on_the_results": {"notes": ["The Born charges, as means over directions and each element's atoms, are 2.52 for Ca, 3.45 for P and −2.56 for N. A line's dipole needn't follow from the mean Born charges, since their principal values run from 2.70 to 4.25 for P and from −3.99 to −1.71 for N."]}, "run_times": {"this_property": ["r²SCAN DFPT Γ-point phonons, permittivity and Born charges with their ground state (26 atoms, 36 k-points, further k-points of its own for the field's response): 70 s on 16 vCPUs (Intel Xeon)."]}}